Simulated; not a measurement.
{"formula": "LaGdTl6", "space_group": "P4/mmm", "property": "plasma frequency and Fermi velocity", "method": {"name": "r²SCAN", "program": "The DFT code and BoltzTraP2 26.3.1", "known_error": "In our tests on 28 metals, its plasma frequencies missed the measured ones by 13% in the median and were mostly too high, most of all in the magnets Fe and FeSn, at 1.7 and 2.6 times the measured."}, "notes": ["BoltzTraP2 interpolated the bands from 2326 irreducible k-points. The sums over the Fermi surface are at 300 K, without spin–orbit coupling. The plasma frequency is Drude's, unscreened. All electrons are taken to have one mean free path λ, which isn't calculated. Correlations that make electrons heavier are left out.", "These are the figures of the magnetic order that is given, and can change much with that order.", "The remaining notes are on the crystal's structure and ground state.", "r²SCAN can choose the wrong magnetic order in a metal."], "structure": {"cell": {"a": 4.806, "c": 9.612}, "sites": [["La", "1a", 0, 0, 0], ["Gd", "1b", 0, 0, 0.5], ["Tl", "1c", 0.5, 0.5, 0], ["Tl", "1d", 0.5, 0.5, 0.5], ["Tl", "4i", 0, 0.5, 0.2557]], "relaxed_in": "r²SCAN", "starting_structure": "a guess, made by putting other elements into another crystal's structure, and relaxing or resizing it with learned potentials"}, "values": {"plasma_frequency_eV": 4.88, "rms_fermi_velocity_1e5_m_per_s": 7.15, "resistivity_times_mean_free_path_1e-16_ohm_m2": 16.3, "lowest_plasma_frequency_eV": 4.81, "highest_plasma_frequency_eV": 4.91, "resistivity_times_mean_free_path_along_best_axis_1e-16_ohm_m2": 15.8, "resistivity_times_mean_free_path_along_worst_axis_1e-16_ohm_m2": 17.2}, "ground_state": {"method": "r²SCAN", "program": "dft", "energy_above_hull_meV_per_atom": 0, "magnetic_order": "antiferromagnetic"}, "notes_on_the_results": {"notes": ["The plasma frequency is 4.91 eV in the ab plane and 4.81 along c, with a root mean square of 4.88. On their own k-mesh, these sums have 0.49 states per eV and atom at the Fermi level.", "The resistivity times λ is 15.8 × 10⁻¹⁶ Ω m² in the ab plane and 17.2 along c, with a harmonic mean of 16.3."]}, "run_times": {"this_property": ["r²SCAN single point with band energies, 13 runs (16 atoms, 200 k-points, spin-polarised): from 23 s (bands at 27 k-points) to 4.2 min (bands at 775 k-points) on 16 vCPUs (Intel Xeon), summing to 34 min.", "BoltzTraP2, band interpolation and Boltzmann transport, 6 runs (16 atoms): from 7 s (16 bands, 27 irreducible k-points) to 67 s (18 bands, 2,326 irreducible k-points) on 4 vCPUs (AMD EPYC), summing to 2.1 min.", "Together these used 9.1 vCPU-hours."]}}